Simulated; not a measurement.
{"formula": "Ag3At2Cl", "space_group": "Imm2", "property": "band gap", "method": {"name": "HSE06, without phonons or spin–orbit coupling, but for the values that name the coupling", "program": "dft", "known_error": "We have no test against measurement on compounds of Po or At, and in our tests on 56 of Tl, Pb or Bi, HSE06 without spin–orbit coupling missed the measured gap by 0.5 eV on average, and was usually too wide."}, "notes": ["The change that spin–orbit coupling makes to the gap is from HSE06 made self-consistent with it.", "The gap with the coupling is the one to compare with measurement.", "In our tests on 16 gaps under 4 eV, HSE06 with the coupling was 0.2 eV narrower than measured on average, and it can be 1 eV narrower in an ionic crystal.", "Coordinates of k are in the reciprocal axes of the conventional cell.", "The remaining notes are on the crystal's structure and ground state.", "Nearly all the compounds of At from which the hull is built are copies of like elements' compounds, so a missing competing phase is likelier than usual.", "Spin–orbit coupling, left out unless a result names it, is strong in At. In our r²SCAN tests it raised four astatides' formation energies by 0.2 eV per At atom, lowered KAtF₄'s by as much, and narrowed the astatides' gaps by up to 0.9 eV.", "The ground state's two gaps alone don't show whether spin–orbit coupling has inverted the bands."], "caution": "The crystal's structure or ground state is in some doubt; see the notes after the results.", "structure": {"cell": {"a": 5.366, "b": 14.217, "c": 4.517}, "sites": [["Ag", "2a", 0, 0, 0], ["Ag", "4d", 0, 0.3461, 0.2665], ["At", "4d", 0, 0.1523, 0.4921], ["Cl", "2b", 0, 0.5, 0.5784]], "relaxed_in": "r²SCAN+rVV10", "starting_structure": "a guess, made by putting other elements into another crystal's structure, with its cell estimated from like compounds, by learned potentials and a fit to DFT's volumes"}, "values": {"band_gap_eV": 1.21, "gap_type": "indirect", "valence_top_at": "zone-boundary point k = (0, 1, 0)", "conduction_bottom_at": "Γ", "least_direct_gap_eV": 1.76, "least_direct_gap_at": "Γ", "band_gap_with_spin_orbit_eV": 0.71, "least_direct_gap_with_spin_orbit_eV": 1.13}, "ground_state": {"method": "r²SCAN+rVV10", "program": "dft", "energy_above_hull_meV_per_atom": 54, "band_gap_eV": 0.71, "band_gap_with_spin_orbit_eV": 0.32, "magnetic_order": "none"}, "notes_on_the_results": {"notes": ["The remaining notes are on the crystal's structure and ground state.", "The crystal's relaxation moved far from the starting structure."]}, "run_times": {"this_property": ["HSE06 single point with band energies, 2 runs (6 atoms): 51 s (72 k-points, bands at 1 k-point) and 61 s (100 k-points, bands at 2 k-points) on 16 vCPUs (Intel Xeon).", "HSE06+SOC single point with band energies (6 atoms, 72 k-points, bands at 1 k-point): 5.7 min on 16 vCPUs (Intel Xeon).", "Together these used 2.0 vCPU-hours."]}}